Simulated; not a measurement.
{"formula": "Ag3(AsO4)2", "space_group": "P2_1/c", "property": "magnetic ground state among collinear orders", "method": {"name": "r²SCAN", "program": "dft", "known_error": "On insulators without a U in our tests, it told rightly whether a magnet has a net moment or is an antiferromagnet in 124 of 135, missed measured ordered moments by 0.4 μB on average, and gave an order to 9 of 22 that really have none. Its competing phases and elements may have used any of our builds. Put on one zero, their energies agreed within 0.13 meV per atom in nine of ten, but about one magnetic run in fifty ended in another state."}, "notes": ["The moments are spins alone, and a site's is that within a sphere whose radius is about 0.4 of its atom's shortest bond.", "A label such as Ag1 counts that element's sites, in the structure's order."], "caution": "Some of these results are doubtful; see the notes after them.", "values": {"magnetic_order": "ferrimagnetic", "kind_of_order_is_decided_in_this_method": true, "net_moment_μB_per_formula_unit": 1.0, "magnetisation_T": 0.066, "site_moments_μB": {"Ag1": -0.35, "Ag2": 0.41, "O1": 0.12, "O2": 0.04, "O3": -0.04, "O4": 0.1}, "list_of_orders": [{"order": "the ground state's order (spins opposed in none of the Ag2–Ag2 pairs at 3.57 Å, all of the Ag1–Ag2 pairs at 3.63 Å, all at 3.91 Å and all at 4.60 Å)", "energy_meV_per_magnetic_atom": 0}, {"order": "spins opposed in all of the Ag2–Ag2 pairs at 3.57 Å, all of the Ag1–Ag2 pairs at 3.63 Å, all at 3.91 Å and none at 4.60 Å", "energy_meV_per_magnetic_atom": 4.7}, {"order": "spins opposed in half of the Ag2–Ag2 pairs at 3.57 Å, all of the Ag1–Ag2 pairs at 3.63 Å, all at 3.91 Å and half at 4.60 Å", "energy_meV_per_magnetic_atom": 6.8}]}, "structure": {"cell": {"a": 5.847, "b": 11.99, "c": 5.442, "beta": 112.47}, "sites": [["Ag", "2a", 0, 0, 0], ["Ag", "4e", 0.363, 0.1538, 0.7015], ["As", "4e", 0.2492, 0.6215, 0.0967], ["O", "4e", -0.0089, 0.2061, 0.459], ["O", "4e", 0.2142, -0.0015, 0.7566], ["O", "4e", 0.2923, 0.5782, 0.816], ["O", "4e", 0.5194, 0.6781, 0.3054]], "relaxed_in": "r²SCAN", "starting_structure": "a guess, made by putting other elements into another crystal's structure, and relaxing or resizing it with learned potentials"}, "ground_state": {"method": "r²SCAN", "program": "dft", "energy_above_hull_meV_per_atom": 40}, "notes_on_the_results": {"notes": ["By their coarse meshes of k-points, the list's energies can be several meV off.", "The crystal's relaxation moved far from the starting structure.", "Spins are parallel out to 3.57 Å, and opposed in all of the Ag1–Ag2 pairs at 3.63 Å and in all at 3.91 Å.", "This is the lowest state found from 21 collinear starts. The list's distances and energies, per Ag, are from rougher runs with fewer k-points, on the structure relaxed from parallel spins. Some spins of a parallel start turned over by themselves, so there is no relaxed parallel state to compare with. The list leaves out further states, from +15.3 up.", "Without a U, the gap in r²SCAN of a compound with moments on an open d shell can be several times too narrow."]}}